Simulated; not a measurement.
{"series": "Core-level shifts of the host's atoms around a guest on a site of O next to a vacancy of Ga in β-Ga₂O₃", "what_changes": "the guest and the charge, and with them at times the shape or the kind of site", "about": "These values are gathered from the members' own records, and the series may have further members that aren't given here. A pair of members is compared in the methods that have both. The methods disagree on it if two put it in opposite orders, each by more than any stated margin, and it's otherwise too close to tell if one is within that margin. Signs are counted likewise. A percentage is null where the mean size is within the margin. Agreement between methods doesn't show that they're right.", "quantities": [{"quantity": "the Ga 2p shift of the defect's own Ga, or else of the one whose bonds it changes most, or if our count of bonds finds none, of the one within 5.5 Å that has the largest initial-state shift, against its own site in the perfect crystal (or, if it's on none, the mean of the sites), in eV", "methods_and_checks": ["Each is a ΔSCF shift in VASP, with a whole core hole, on r²SCAN's structure in a cell of 170 sites, and is positive for a higher binding energy. A small v is a vacancy. This method missed its lab check: r²SCAN's shifts of hosts' atoms were a mean 56% off those measured for the same bonds at surfaces, at interfaces and in films, mostly too large at charged defects and too small at neutral ones, and its shifts of guests were 89% off. That of Si–H in silicon had the wrong sign, and no metal's line was checked."], "members": [{"member": "F_O–v_Ga(-2)", "note": "The Ga is part of the defect itself, on no site of Ga's own or sharing one, and has 6 O at 1.92 to 2.04 Å. The empty site of Ga is of kind 1 of 2, which has 4 O at 1.84 to 1.87 Å in the perfect crystal. The empty site of Ga is of kind 1 of 2, which has 4 O at 1.84 to 1.87 Å in the perfect crystal. The empty site of Ga is of kind 1 of 2, which has 4 O at 1.84 to 1.87 Å in the perfect crystal. The site of O that holds F is of kind 3 of 3, which has 3 Ga at 1.84 to 1.94 Å in the perfect crystal.", "r²SCAN": -0.82, "HSE06": -0.83, "PBEsol": -0.83}, {"member": "S_O–v_Ga(-3)", "note": "The Ga is on or near a site of its own, 2.2 Å from the nearest part of the defect, and has 5 O at 1.95 to 2.12 Å and 1 S at 2.23 Å. The empty site of Ga is of kind 1 of 2, which has 4 O at 1.84 to 1.87 Å in the perfect crystal. The empty site of Ga is of kind 1 of 2, which has 4 O at 1.84 to 1.87 Å in the perfect crystal. The empty site of Ga is of kind 1 of 2, which has 4 O at 1.84 to 1.87 Å in the perfect crystal. The site of O that holds S is of kind 3 of 3, which has 3 Ga at 1.84 to 1.94 Å in the perfect crystal.", "r²SCAN": -0.95, "HSE06": -0.97, "PBEsol": -0.93}], "agreement": {"margin": 0.1, "all methods": {"on_each_member's_sign": {"agree": 2, "disagree": 0}, "on_each_pair's_order": {"agree": 0, "disagree": 0, "too_close_to_tell": 1}}, "HSE06 against r²SCAN": {"on_each_member's_sign": {"agree": 2, "disagree": 0}, "on_each_pair's_order": {"agree": 1, "disagree": 0}, "mean_difference": -0.015, "mean_absolute_difference_as_percent_of_the_mean_size": 1.7, "mean_absolute_difference_in_changes_between_members_as_percent_of_their_mean_size": 7.7}, "PBEsol against r²SCAN": {"on_each_member's_sign": {"agree": 2, "disagree": 0}, "on_each_pair's_order": {"agree": 0, "disagree": 0, "too_close_to_tell": 1}, "mean_difference": 0.005, "mean_absolute_difference_as_percent_of_the_mean_size": 1.7, "mean_absolute_difference_in_changes_between_members_as_percent_of_their_mean_size": 23.1}}}, {"quantity": "the O 1s shift of any O that is bonded to H, or else of the defect's own O, or else of the one whose bonds it changes most, or if our count of bonds finds none, of the one within 5.5 Å that has the largest initial-state shift, against its own site in the perfect crystal (or, if it's on none, the mean of the sites), in eV", "methods_and_checks": ["Each is a ΔSCF shift in VASP, with a whole core hole, on r²SCAN's structure in a cell of 170 sites, and is positive for a higher binding energy. A small v is a vacancy. This method missed its lab check: r²SCAN's shifts of hosts' atoms were a mean 56% off those measured for the same bonds at surfaces, at interfaces and in films, mostly too large at charged defects and too small at neutral ones, and its shifts of guests were 89% off. That of Si–H in silicon had the wrong sign, and no metal's line was checked."], "members": [{"member": "F_O–v_Ga(-2)", "note": "The O is on or near a site of its own, 2.0 Å from the nearest part of the defect, and has 3 Ga at 1.89 to 1.94 Å. The empty site of Ga is of kind 1 of 2, which has 4 O at 1.84 to 1.87 Å in the perfect crystal. The empty site of Ga is of kind 1 of 2, which has 4 O at 1.84 to 1.87 Å in the perfect crystal. The empty site of Ga is of kind 1 of 2, which has 4 O at 1.84 to 1.87 Å in the perfect crystal. The site of O that holds F is of kind 3 of 3, which has 3 Ga at 1.84 to 1.94 Å in the perfect crystal.", "r²SCAN": -1.83, "HSE06": -1.86, "PBEsol": -1.75}, {"member": "S_O–v_Ga(-3)", "note": "The O is on or near a site of its own, 2.0 Å from the nearest part of the defect, and has 3 Ga at 1.89 to 1.93 Å. The empty site of Ga is of kind 1 of 2, which has 4 O at 1.84 to 1.87 Å in the perfect crystal. The empty site of Ga is of kind 1 of 2, which has 4 O at 1.84 to 1.87 Å in the perfect crystal. The empty site of Ga is of kind 1 of 2, which has 4 O at 1.84 to 1.87 Å in the perfect crystal. The site of O that holds S is of kind 3 of 3, which has 3 Ga at 1.84 to 1.94 Å in the perfect crystal.", "r²SCAN": -2.01, "HSE06": -2.03, "PBEsol": -1.93}], "agreement": {"margin": 0.1, "all methods": {"on_each_member's_sign": {"agree": 2, "disagree": 0}, "on_each_pair's_order": {"agree": 1, "disagree": 0}}, "HSE06 against r²SCAN": {"on_each_member's_sign": {"agree": 2, "disagree": 0}, "on_each_pair's_order": {"agree": 1, "disagree": 0}, "mean_difference": -0.025, "mean_absolute_difference_as_percent_of_the_mean_size": 1.3, "mean_absolute_difference_in_changes_between_members_as_percent_of_their_mean_size": 5.6}, "PBEsol against r²SCAN": {"on_each_member's_sign": {"agree": 2, "disagree": 0}, "on_each_pair's_order": {"agree": 1, "disagree": 0}, "mean_difference": 0.08, "mean_absolute_difference_as_percent_of_the_mean_size": 4.2, "mean_absolute_difference_in_changes_between_members_as_percent_of_their_mean_size": 0.0}}}]}